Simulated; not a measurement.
{"series": "Wet etching by HF₂⁻, with 3 further water molecules: SiH₂(OH) bound to a dopant", "what_changes": "the group that leaves", "about": "These values are gathered from the members' own records, and the series may have further members that aren't given here. A pair of members is compared in the methods that have both. The methods disagree on it if two put it in opposite orders, each by more than any stated margin, and it's otherwise too close to tell if one is within that margin. Signs are counted likewise. A percentage is null where the mean size is within the margin. Agreement between methods doesn't show that they're right.", "quantities": [{"quantity": "the free-energy barrier at 25 °C, in kJ/mol, as the largest rise from the separate reactants, their complex or an intermediate", "methods_and_checks": ["Each cluster is a free molecule, whose name gives the bond that breaks after a dash, or as atoms 1 and 2 of its SMILES, and one step's rate isn't a film's etch rate. The functionals' values are def2-TZVPD single points by PySCF 2.15.1, in SMD water unless another continuum is named, on B3LYP-D4's structures, which a learned potential proposed, and with B3LYP-D4's vibrations. Any CCSD(T) is Psi4 1.11's DLPNO, with MP2's correction to the basis limit and ωB97M-V's solvation. The separate reactants are the cluster alone, and the etchant with its waters, each at 1 mol/L but for water, which is pure. Every method's barrier is along the path whose top is the lowest found by ωB97M-V, though it may start from a minimum beside that path, and every method's highest free energy is on that same path, which needn't be the lowest by the other methods. These calculations missed their check against measurements. ωB97M-V's barriers are 13 kJ/mol (17%) off on average for molecules in water, and order 49 of 53 clearly different pairs rightly, but its differences are about as far off as the measured ones are large. Against films' etch rates it's 27 kJ/mol (30%) off for Si, Ge and their compounds, and 44 (54%) too low for metals' oxides. It orders only 24 of 35 clear pairs of films rightly, and wrongly makes nitride faster than silica in dilute HF, and Ge slower than Si in H₂O₂."], "members": [{"member": "SiH₂(OH)–SiH₃", "note": "Associative.", "ωB97M-V": 69.8, "PBE0-D3(BJ)": 70.0, "r²SCAN-D4": 62.4, "LC-ωPBE-D3(BJ)": 90.7, "CCSD(T)": 83.1, "ωB97M-V in C-PCM": 63.4}, {"member": "SiH₂(OH)–BH₃⁻", "note": "Direct. Its record lists a doubt.", "ωB97M-V": 126.8, "PBE0-D3(BJ)": 114.3, "r²SCAN-D4": 102.0, "LC-ωPBE-D3(BJ)": 123.5, "CCSD(T)": 134.6, "ωB97M-V in C-PCM": 127.2}, {"member": "SiH₂(OH)–PH₂", "note": "Associative. Its record lists a doubt.", "ωB97M-V": 59.4, "PBE0-D3(BJ)": 54.0, "r²SCAN-D4": 49.7, "LC-ωPBE-D3(BJ)": 57.8, "CCSD(T)": 66.0, "ωB97M-V in C-PCM": 60.8}, {"member": "SiH₂(OH)–AsH₂", "note": "Associative.", "ωB97M-V": 53.6, "PBE0-D3(BJ)": 53.8, "r²SCAN-D4": 49.1, "LC-ωPBE-D3(BJ)": 56.7, "CCSD(T)": 62.4, "ωB97M-V in C-PCM": 52.2}, {"member": "SiH₂(OH)–SbH₂", "note": "Associative. Its record lists a doubt.", "ωB97M-V": 57.7, "PBE0-D3(BJ)": 56.8, "r²SCAN-D4": 52.7, "LC-ωPBE-D3(BJ)": 59.3, "CCSD(T)": 67.3, "ωB97M-V in C-PCM": 51.5}], "agreement": {"margin": 4.0, "all methods": {"on_each_member's_sign": {"agree": 5, "disagree": 0}, "on_each_pair's_order": {"agree": 6, "disagree": 0, "too_close_to_tell": 4}}, "PBE0-D3(BJ) against ωB97M-V": {"on_each_member's_sign": {"agree": 5, "disagree": 0}, "on_each_pair's_order": {"agree": 7, "disagree": 0, "too_close_to_tell": 3}, "mean_difference": -3.68, "mean_absolute_difference_as_percent_of_the_mean_size": 5.2, "mean_absolute_difference_in_changes_between_members_as_percent_of_their_mean_size": 19.6}, "r²SCAN-D4 against ωB97M-V": {"on_each_member's_sign": {"agree": 5, "disagree": 0}, "on_each_pair's_order": {"agree": 7, "disagree": 0, "too_close_to_tell": 3}, "mean_difference": -10.3, "mean_absolute_difference_as_percent_of_the_mean_size": 14.0, "mean_absolute_difference_in_changes_between_members_as_percent_of_their_mean_size": 28.6}, "LC-ωPBE-D3(BJ) against ωB97M-V": {"on_each_member's_sign": {"agree": 5, "disagree": 0}, "on_each_pair's_order": {"agree": 7, "disagree": 0, "too_close_to_tell": 3}, "mean_difference": 4.14, "mean_absolute_difference_as_percent_of_the_mean_size": 8.3, "mean_absolute_difference_in_changes_between_members_as_percent_of_their_mean_size": 33.5}, "CCSD(T) against ωB97M-V": {"on_each_member's_sign": {"agree": 5, "disagree": 0}, "on_each_pair's_order": {"agree": 8, "disagree": 0, "too_close_to_tell": 2}, "mean_difference": 9.22, "mean_absolute_difference_as_percent_of_the_mean_size": 12.6, "mean_absolute_difference_in_changes_between_members_as_percent_of_their_mean_size": 9.6}, "ωB97M-V in C-PCM against ωB97M-V": {"on_each_member's_sign": {"agree": 5, "disagree": 0}, "on_each_pair's_order": {"agree": 7, "disagree": 0, "too_close_to_tell": 3}, "mean_difference": -2.44, "mean_absolute_difference_as_percent_of_the_mean_size": 4.3, "mean_absolute_difference_in_changes_between_members_as_percent_of_their_mean_size": 14.0}}}, {"quantity": "the path's highest free energy above the separate reactants at 25 °C, in kJ/mol", "methods_and_checks": ["Each cluster is a free molecule, whose name gives the bond that breaks after a dash, or as atoms 1 and 2 of its SMILES, and one step's rate isn't a film's etch rate. The functionals' values are def2-TZVPD single points by PySCF 2.15.1, in SMD water unless another continuum is named, on B3LYP-D4's structures, which a learned potential proposed, and with B3LYP-D4's vibrations. Any CCSD(T) is Psi4 1.11's DLPNO, with MP2's correction to the basis limit and ωB97M-V's solvation. The separate reactants are the cluster alone, and the etchant with its waters, each at 1 mol/L but for water, which is pure. Every method's barrier is along the path whose top is the lowest found by ωB97M-V, though it may start from a minimum beside that path, and every method's highest free energy is on that same path, which needn't be the lowest by the other methods. These calculations missed their check against measurements. ωB97M-V's barriers are 13 kJ/mol (17%) off on average for molecules in water, and order 49 of 53 clearly different pairs rightly, but its differences are about as far off as the measured ones are large. Against films' etch rates it's 27 kJ/mol (30%) off for Si, Ge and their compounds, and 44 (54%) too low for metals' oxides. It orders only 24 of 35 clear pairs of films rightly, and wrongly makes nitride faster than silica in dilute HF, and Ge slower than Si in H₂O₂."], "members": [{"member": "SiH₂(OH)–SiH₃", "ωB97M-V": 69.8, "PBE0-D3(BJ)": 70.0, "r²SCAN-D4": 62.4, "LC-ωPBE-D3(BJ)": 90.7, "CCSD(T)": 83.1, "ωB97M-V in C-PCM": 63.4}, {"member": "SiH₂(OH)–BH₃⁻", "ωB97M-V": 126.8, "PBE0-D3(BJ)": 114.3, "r²SCAN-D4": 102.0, "LC-ωPBE-D3(BJ)": 123.5, "CCSD(T)": 134.6, "ωB97M-V in C-PCM": 127.2}, {"member": "SiH₂(OH)–PH₂", "ωB97M-V": 59.4, "PBE0-D3(BJ)": 54.0, "r²SCAN-D4": 49.7, "LC-ωPBE-D3(BJ)": 57.8, "CCSD(T)": 66.0, "ωB97M-V in C-PCM": 60.8}, {"member": "SiH₂(OH)–AsH₂", "ωB97M-V": 53.6, "PBE0-D3(BJ)": 53.8, "r²SCAN-D4": 49.1, "LC-ωPBE-D3(BJ)": 56.7, "CCSD(T)": 62.4, "ωB97M-V in C-PCM": 52.2}, {"member": "SiH₂(OH)–SbH₂", "ωB97M-V": 57.7, "PBE0-D3(BJ)": 56.8, "r²SCAN-D4": 52.7, "LC-ωPBE-D3(BJ)": 59.3, "CCSD(T)": 67.3, "ωB97M-V in C-PCM": 51.5}], "agreement": {"margin": 4.0, "all methods": {"on_each_member's_sign": {"agree": 5, "disagree": 0}, "on_each_pair's_order": {"agree": 6, "disagree": 0, "too_close_to_tell": 4}}, "PBE0-D3(BJ) against ωB97M-V": {"on_each_member's_sign": {"agree": 5, "disagree": 0}, "on_each_pair's_order": {"agree": 7, "disagree": 0, "too_close_to_tell": 3}, "mean_difference": -3.68, "mean_absolute_difference_as_percent_of_the_mean_size": 5.2, "mean_absolute_difference_in_changes_between_members_as_percent_of_their_mean_size": 19.6}, "r²SCAN-D4 against ωB97M-V": {"on_each_member's_sign": {"agree": 5, "disagree": 0}, "on_each_pair's_order": {"agree": 7, "disagree": 0, "too_close_to_tell": 3}, "mean_difference": -10.3, "mean_absolute_difference_as_percent_of_the_mean_size": 14.0, "mean_absolute_difference_in_changes_between_members_as_percent_of_their_mean_size": 28.6}, "LC-ωPBE-D3(BJ) against ωB97M-V": {"on_each_member's_sign": {"agree": 5, "disagree": 0}, "on_each_pair's_order": {"agree": 7, "disagree": 0, "too_close_to_tell": 3}, "mean_difference": 4.14, "mean_absolute_difference_as_percent_of_the_mean_size": 8.3, "mean_absolute_difference_in_changes_between_members_as_percent_of_their_mean_size": 33.5}, "CCSD(T) against ωB97M-V": {"on_each_member's_sign": {"agree": 5, "disagree": 0}, "on_each_pair's_order": {"agree": 8, "disagree": 0, "too_close_to_tell": 2}, "mean_difference": 9.22, "mean_absolute_difference_as_percent_of_the_mean_size": 12.6, "mean_absolute_difference_in_changes_between_members_as_percent_of_their_mean_size": 9.6}, "ωB97M-V in C-PCM against ωB97M-V": {"on_each_member's_sign": {"agree": 5, "disagree": 0}, "on_each_pair's_order": {"agree": 7, "disagree": 0, "too_close_to_tell": 3}, "mean_difference": -2.44, "mean_absolute_difference_as_percent_of_the_mean_size": 4.3, "mean_absolute_difference_in_changes_between_members_as_percent_of_their_mean_size": 14.0}}}]}